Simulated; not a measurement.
{"series": "Adsorption of single atoms on Si(111), with one H on each top Si atom", "what_changes": "the element", "about": "These values are gathered from the members' own records, and the series may have further members that aren't given here. A pair of members is compared in the methods that have both. The methods disagree on it if two put it in opposite orders, each by more than any stated margin, and it's otherwise too close to tell if one is within that margin. Signs are counted likewise. A percentage is null where the mean size is within the margin. Agreement between methods doesn't show that they're right.", "quantities": [{"quantity": "adsorption energy, in eV", "methods_and_checks": ["Plane-wave PAW DFT, with one adsorbate in a periodic slab's cell. A learned potential proposed the poses, r²SCAN+rVV10 relaxed the best, and the other functionals took its lowest structure, which they relaxed again on metals and left as it was elsewhere, so another form may be lower in them. Each value is for the lowest structure found in which the adsorbate stays whole, counted from the clean slab and the free adsorbate, and is negative for binding. A member that reacted in every start, or in effect in its lowest structure, is missing. Reactions weren't searched for and no barrier was calculated, so a member with no remark on a lower product may be only metastable too. Members can also differ in their cell, as each one's coverage shows, and unlike surfaces in their slab's thickness and in how fully they're ended."], "members": [{"member": "H", "note": "0.9 per nm²; H bonded to the surface's Si at 1.50 Å, with 1 Si–Si bond of the slab opened; the search also met a lower product of a reaction, at -1.20 eV in r²SCAN+rVV10; its class is unchecked against measurements", "r²SCAN+rVV10": -0.81, "rev-vdW-DF2": -0.91, "RPBE-D3": -0.81, "HSE06-D3": -0.75, "ωB97M-V": -0.73}, {"member": "N", "note": "0.9 per nm²; N bonded to the surface's Si at 1.73 Å, reaching below the outermost atoms; the search also met a lower product of a reaction, at -4.08 eV in r²SCAN+rVV10; its class is unchecked against measurements", "r²SCAN+rVV10": -4.05, "rev-vdW-DF2": -4.31, "RPBE-D3": -3.85, "HSE06-D3": -4.03, "ωB97M-V": -4.07}, {"member": "F", "note": "0.9 per nm²; F bonded to the surface's Si at 1.63 Å, with 1 Si–Si bond of the slab opened; its class is unchecked against measurements", "r²SCAN+rVV10": -3.34, "rev-vdW-DF2": -3.51, "RPBE-D3": -3.2, "HSE06-D3": -3.13, "ωB97M-V": -3.17}, {"member": "S", "note": "0.9 per nm²; S bonded to the surface's Si at 2.10 Å, with 1 Si–Si bond of the slab opened; the search also met a lower product of a reaction, at -3.82 eV in r²SCAN+rVV10; its class is unchecked against measurements", "r²SCAN+rVV10": -3.05, "rev-vdW-DF2": -3.05, "RPBE-D3": -2.8, "HSE06-D3": -3.11, "ωB97M-V": -3.03}, {"member": "Cl", "note": "0.9 per nm²; Cl bonded to the surface's Si at 2.12 Å, with 1 Si–Si bond of the slab opened; its class is unchecked against measurements", "r²SCAN+rVV10": -1.58, "rev-vdW-DF2": -1.6, "RPBE-D3": -1.51, "HSE06-D3": -1.57, "ωB97M-V": -1.38}, {"member": "Br", "note": "0.9 per nm²; Br bonded to the surface's Si at 2.30 Å; its class is unchecked against measurements", "r²SCAN+rVV10": -1.04, "rev-vdW-DF2": -1.04, "RPBE-D3": -0.97, "HSE06-D3": -1.05, "ωB97M-V": -0.74}], "agreement": {"margin": 0.05, "all methods": {"on_each_member's_sign": {"agree": 6, "disagree": 0}, "on_each_pair's_order": {"agree": 13, "disagree": 0, "too_close_to_tell": 2}}, "rev-vdW-DF2 against r²SCAN+rVV10": {"on_each_member's_sign": {"agree": 6, "disagree": 0}, "on_each_pair's_order": {"agree": 15, "disagree": 0}, "mean_difference": -0.0917, "mean_absolute_difference_as_percent_of_the_mean_size": 4.0, "mean_absolute_difference_in_changes_between_members_as_percent_of_their_mean_size": 7.7}, "RPBE-D3 against r²SCAN+rVV10": {"on_each_member's_sign": {"agree": 6, "disagree": 0}, "on_each_pair's_order": {"agree": 15, "disagree": 0}, "mean_difference": 0.122, "mean_absolute_difference_as_percent_of_the_mean_size": 5.3, "mean_absolute_difference_in_changes_between_members_as_percent_of_their_mean_size": 7.0}, "HSE06-D3 against r²SCAN+rVV10": {"on_each_member's_sign": {"agree": 6, "disagree": 0}, "on_each_pair's_order": {"agree": 14, "disagree": 0, "too_close_to_tell": 1}, "mean_difference": 0.0383, "mean_absolute_difference_as_percent_of_the_mean_size": 2.7, "mean_absolute_difference_in_changes_between_members_as_percent_of_their_mean_size": 6.4}, "ωB97M-V against r²SCAN+rVV10": {"on_each_member's_sign": {"agree": 6, "disagree": 0}, "on_each_pair's_order": {"agree": 14, "disagree": 0, "too_close_to_tell": 1}, "mean_difference": 0.125, "mean_absolute_difference_as_percent_of_the_mean_size": 5.7, "mean_absolute_difference_in_changes_between_members_as_percent_of_their_mean_size": 9.1}}}]}